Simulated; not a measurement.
{"formula": "GaPoBr", "space_group": "Pnnm", "property": "band gap", "method": {"name": "HSE06, without phonons or spin–orbit coupling, but for the values that name the coupling", "program": "dft", "known_error": "We have no test against measurement on compounds of Po or At, and in our tests on 56 of Tl, Pb or Bi, HSE06 without spin–orbit coupling missed the measured gap by 0.5 eV on average, and was usually too wide."}, "notes": ["The change that spin–orbit coupling makes to the gap is from HSE06 made self-consistent with it.", "In our tests on 16 gaps under 4 eV, HSE06 with the coupling was 0.2 eV narrower than measured on average, and it can be 1 eV narrower in an ionic crystal.", "The remaining notes are on the crystal's structure and ground state.", "Nearly all the compounds of Po from which the hull is built are copies of like elements' compounds, so a missing competing phase is likelier than usual."], "values": {"band_gap_eV": 2.05, "gap_type": "direct", "valence_top_at": "Γ", "conduction_bottom_at": "Γ", "least_direct_gap_eV": 2.05, "band_gap_with_spin_orbit_eV": 1.37, "least_direct_gap_with_spin_orbit_eV": 1.37}, "structure": {"cell": {"a": 6.07, "b": 15.006, "c": 4.212}, "sites": [["Ga", "4g", 0.0115, 0.1914, 0], ["Po", "4g", 0.2388, 0.3475, 0], ["Br", "4g", 0.2664, 0.0721, 0]], "relaxed_in": "r²SCAN+rVV10", "starting_structure": "a guess, made by putting other elements into another crystal's structure, with its cell estimated from like compounds, by learned potentials and a fit to DFT's volumes"}, "ground_state": {"method": "r²SCAN+rVV10", "program": "dft", "energy_above_hull_meV_per_atom": 0, "band_gap_eV": 1.69, "band_gap_with_spin_orbit_eV": 1.11, "magnetic_order": "none"}, "run_times": {"this_property": ["HSE06 single point with band energies (12 atoms, 24 k-points, bands at 4 k-points): 40 s on 16 vCPUs (Intel Xeon).", "HSE06 single point (12 atoms, 12 k-points): 18 s on 16 vCPUs (Intel Xeon).", "HSE06+SOC single point (12 atoms, 12 k-points): 4.7 min on 16 vCPUs (Intel Xeon).", "Together these used 90 vCPU-minutes."]}}